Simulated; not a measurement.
{"property": "how strain changes a point defect's energies", "host": "α-Al2O3", "formula": "Al2O3", "defect": "Cl on a site of O paired with Ga on a site of Al", "symbol": "Cl_O–Ga_Al", "method": "Plane-wave PAW DFT, in a supercell of 190 sites with one k-point away from Γ, Gaussian smearing of 0.01 eV and no symmetry, at 0 K and without vibrations, dispersion or spin–orbit coupling. Each charge starts from its own lowest site, structure and spin, which a search of many sites, rebonded shapes and random moves had found in r²SCAN and HSE06, without strain and with an older build. HSE06 relaxed the atoms to 0.005 eV/Å without strain, and to 0.01 at each strain of the series. DD-r²SCAN and r²SCAN each moved the atoms again, without strain. Each method has its own lattice and elastic constants, and its cutoff's middle is 510 eV in HSE06, 570 eV in DD-r²SCAN and 570 eV in r²SCAN. DD-r²SCAN is a dielectric-dependent global hybrid on r²SCAN, whose 32.2% of exact exchange is the inverse of r²SCAN's optical permittivity. G₀W₀ gives only the slope of the host's gap, on r²SCAN's orbitals and lattice and among 4×4×4 k-points. Each relaxed cell was searched for lower electronic states, with an open shell's net spin held. A strained one starts from the unstrained structure and magnetic order, so another form may come lower under strain. Dipoles come from the stress less the perfect supercell's, averaged over the defect's own symmetry. Charged formation energies have Kumagai and Oba's correction, with r²SCAN's static permittivity and its slope in the strain. Their dipoles take the band edge's own slope, in place of the program's estimated offset.", "known_error": "Against measurements, and as a share of their mean size, HSE06 missed the volumes of 12 dopants in Si, Ge, GaAs and diamond by 20% on average, the pressure shifts of 16 levels in Si, Ge, GaAs and InP by 19%, and the traceless dipoles of 6 defects in Si and diamond by 26%, with every clear sign right. Most of those levels' shifts are largely the band's own. No other host was checked, and so no oxide or nitride.", "definitions": "Strain and stress are positive in tension. The conventional cell's a lies along x and its b in the plane of x and y, and tensors are listed as xx, yy, zz, yz, xz and xy. The elastic dipole is minus the formation energy's slope in the strain, with the atoms' chemical potentials fixed. The relaxation volume is that energy's slope in the pressure, where 1 Å³ is 6.24 meV/GPa. It's the crystal's change of volume at a fixed number of sites. An atom's listed neighbours are only its nearest, and may leave out bonds that are over about a tenth longer. A charged defect's values depend on where its electrons go, and have the Fermi level tied to the valence band's top unless they name the conduction band. Where a strain splits either edge, dipoles and slopes take its mean, while the series takes the highest valence state and the lowest conduction one. Under biaxial strain the crystal is a film on the named plane with a free face, and under uniaxial stress a bar along the named direction with free sides, both by linear elasticity. Slopes are for the printed orientation under each equivalent plane or direction. The series takes at each sign the one that lowers the energy most, as if the defect could turn. Each charge is oriented and turned by itself, so the difference of two charges' printed slopes needn't be a level's. The values hold only for the printed form and its copies under the host's symmetry. Any form on an unlike site or along an unlike bond wasn't strained, though it can lie close in energy and have slopes of the other sign.", "notes": ["All the methods share a supercell and k-point that needn't have the host's symmetry. Where an unpaired electron has nearly equal orbitals to choose from, that can pick one or turn the dipole."], "host_crystal": {"space_group": "R-3c", "a_b_c_Å": {"HSE06": [4.753, 4.753, 12.98], "DD-r²SCAN": [4.719, 4.719, 12.89], "r²SCAN": [4.759, 4.759, 12.996]}, "volume_per_atom_Å3": {"HSE06": 8.46, "DD-r²SCAN": 8.29, "r²SCAN": 8.5}, "bulk_modulus_GPa": {"HSE06": 258, "DD-r²SCAN": 277, "r²SCAN": 255}, "elastic_constants_in_HSE06_GPa": {"C11": 500, "C12": 166, "C13": 121, "C14": 21, "C24": -21, "C33": 503, "C44": 150, "C56": 21, "C66": 167}, "band_gap_eV": {"HSE06": 8.17, "DD-r²SCAN": 10.51, "r²SCAN": 7.15}, "gap_under_pressure_meV_per_GPa": {"HSE06": 51.3, "DD-r²SCAN": 50.2, "r²SCAN": 49.6, "G₀W₀": 56.8}, "dipole_to_add_per_unit_charge_for_the_conduction_band_in_HSE06_eV": [17.6, 17.6, 5.3, 0.0, 0.0, 0.0]}, "states": [{"charge": 2, "net_spin_μB": 1, "structure_in_HSE06": {"point_group_within_0.04_Å": "1", "in_words": "One Cl has 3 Al at 2.14 to 2.27 Å and 1 Ga at 2.32 Å, and lies on a site of O, which in the perfect crystal has 4 neighbours at a mean 1.91 Å. One Ga has 3 O at 1.80 to 1.87 Å, 1 O at 2.10 Å and 1 Cl at 2.32 Å, and lies 0.39 Å from a site of Al, which in the perfect crystal has 6 neighbours at a mean 1.91 Å. The host's other largest moves are Al by 0.36 Å, Al by 0.35 Å and O by 0.33 Å. The largest moments, in μB, are 0.56 on O and 0.29 on O.", "nearest_atoms_Å": ["Ga 0.47 0.65 -0.84", "Cl -0.47 -0.65 0.84", "O 1.28 2.18 -1.33", "O 1.13 -0.95 -1.39", "O -1.34 0.81 -1.30", "O 1.72 0.75 0.85", "Al -2.36 -0.72 1.85", "Al 0.44 -2.36 -0.15", "Al 0.36 0.81 2.36", "O -0.54 2.09 1.11", "O -1.15 3.39 2.96"]}, "Bader_charges_and_volumes_in_HSE06": "Cl -0.85 e and 16.2 Å³; Ga +1.98 e and 7.3 Å³; the perfect host's Al +2.59 e and 3.1 Å³; the perfect host's O -1.72 e and 12.0 Å³", "elastic_dipole_eV": {"HSE06": [21.0, 22.6, 36.6, 4.1, -5.6, 0.3], "DD-r²SCAN": [21.4, 24.7, 39.0, 5.9, -5.5, 0.1], "r²SCAN": [20.0, 21.9, 36.4, 4.4, -6.2, 0.4]}, "relaxation_volume_Å3": {"HSE06": 16.8, "DD-r²SCAN": 16.6, "r²SCAN": 16.6}, "relaxation_volume_with_the_Fermi_level_at_the_conduction_band_Å3": {"HSE06": 33.3, "DD-r²SCAN": 32.7, "r²SCAN": 32.5}, "slopes_of_the_formation_energy": {"meV_per_%_of_biaxial_strain": {"(0 0 1)": {"HSE06": -260, "DD-r²SCAN": -273, "r²SCAN": -247}}, "meV_per_%_of_strain_under_uniaxial_stress": {"[1 0 0]": {"HSE06": -73, "DD-r²SCAN": -64, "r²SCAN": -66}, "[0 1 0]": {"HSE06": -88, "DD-r²SCAN": -103, "r²SCAN": -83}, "[1 1 0]": {"HSE06": -112, "DD-r²SCAN": -122, "r²SCAN": -113}}}}, {"charge": 1, "net_spin_μB": 0, "structure_in_HSE06": {"point_group_within_0.1_Å": "1", "in_words": "One Cl has 3 Al at 2.13 to 2.25 Å and 1 Ga at 2.30 Å, and lies 0.16 Å from a site of O, which in the perfect crystal has 4 neighbours at a mean 1.91 Å. One Ga has 3 O at 1.81 to 1.90 Å, 2 O at 2.06 to 2.15 Å and 1 Cl at 2.30 Å, and lies 0.23 Å from a site of Al, which in the perfect crystal has 6 neighbours at a mean 1.91 Å. The host's other largest moves are Al by 0.36 Å and Al by 0.35 Å.", "nearest_atoms_Å": ["Ga 0.45 0.73 -0.77", "Cl -0.45 -0.73 0.77", "O 1.34 2.16 -1.45", "O -1.33 0.78 -1.42", "O 1.13 -0.90 -1.46", "O 1.82 0.70 0.77", "Al -2.33 -0.73 1.76", "Al 0.48 -2.37 -0.26", "O -0.38 1.95 0.81", "Al 0.38 0.80 2.20"]}, "Bader_charges_and_volumes_in_HSE06": "Cl -0.87 e and 16.0 Å³; Ga +2.01 e and 6.8 Å³", "elastic_dipole_eV": {"HSE06": [20.2, 20.6, 27.4, 4.3, -6.6, 0.2], "DD-r²SCAN": [21.3, 21.7, 28.7, 4.6, -7.0, 0.2], "r²SCAN": [20.2, 20.6, 27.6, 4.3, -6.6, 0.1]}, "relaxation_volume_Å3": {"HSE06": 14.2, "DD-r²SCAN": 13.9, "r²SCAN": 14.4}, "relaxation_volume_with_the_Fermi_level_at_the_conduction_band_Å3": {"HSE06": 22.4, "DD-r²SCAN": 22.0, "r²SCAN": 22.3}, "slopes_of_the_formation_energy": {"meV_per_%_of_biaxial_strain": {"(0 0 1)": {"HSE06": -275, "DD-r²SCAN": -291, "r²SCAN": -278}}, "meV_per_%_of_strain_under_uniaxial_stress": {"[1 0 0]": {"HSE06": -86, "DD-r²SCAN": -92, "r²SCAN": -87}, "[0 1 0]": {"HSE06": -89, "DD-r²SCAN": -95, "r²SCAN": -91}, "[1 1 0]": {"HSE06": -114, "DD-r²SCAN": -122, "r²SCAN": -116}}}}, {"charge": -1, "net_spin_μB": 0, "structure_in_HSE06": {"point_group_within_0.1_Å": "1", "in_words": "One Ga has 3 O at 2.04 to 2.16 Å, and lies 0.77 Å from a site of Al, which in the perfect crystal has 6 neighbours at a mean 1.91 Å. One Cl has 3 Al at 2.13 to 2.23 Å and 1 Ga at 2.55 Å, and lies on a site of O, which in the perfect crystal has 4 neighbours at a mean 1.91 Å. The host's other largest moves are O by 0.51 Å, O by 0.46 Å, O by 0.39 Å and Al by 0.37 Å.", "nearest_atoms_Å": ["Cl -0.42 -0.68 0.99", "Ga 0.42 0.68 -0.99", "O 1.49 2.42 -1.06", "O -1.68 0.76 -1.07", "Al -2.25 -0.74 2.08", "O 1.28 -1.30 -1.14", "Al 0.50 -2.40 0.08", "Al 0.43 0.80 2.42"]}, "Bader_charges_and_volumes_in_HSE06": "Ga +0.85 e and 12.1 Å³; Cl -0.91 e and 16.8 Å³", "elastic_dipole_eV": {"HSE06": [45.1, 48.9, 27.2, 5.3, -3.5, -1.8], "DD-r²SCAN": [47.5, 51.9, 28.6, 5.6, -3.7, -2.1], "r²SCAN": [44.6, 48.5, 26.7, 5.3, -3.4, -1.9]}, "relaxation_volume_Å3": {"HSE06": 24.8, "DD-r²SCAN": 24.4, "r²SCAN": 24.8}, "relaxation_volume_with_the_Fermi_level_at_the_conduction_band_Å3": {"HSE06": 16.6, "DD-r²SCAN": 16.4, "r²SCAN": 16.8}, "slopes_of_the_formation_energy": {"meV_per_%_of_biaxial_strain": {"(0 0 1)": {"HSE06": -808, "DD-r²SCAN": -856, "r²SCAN": -805}}, "meV_per_%_of_strain_under_uniaxial_stress": {"[1 0 0]": {"HSE06": -249, "DD-r²SCAN": -263, "r²SCAN": -249}, "[0 1 0]": {"HSE06": -316, "DD-r²SCAN": -340, "r²SCAN": -318}, "[1 1 0]": {"HSE06": -285, "DD-r²SCAN": -303, "r²SCAN": -285}}}}], "levels": [{"transition": "(+2/+1)", "notes": ["In r²SCAN it lies outside the gap."], "above_the_valence_band_eV": {"HSE06": 0.03, "DD-r²SCAN": 0.94, "r²SCAN": -0.53}, "growth_of_its_distance_from_the_valence_band_meV_per_GPa": {"HSE06": -16, "DD-r²SCAN": -17, "r²SCAN": -14}, "growth_of_its_distance_from_the_conduction_band_meV_per_GPa": {"HSE06": 68, "DD-r²SCAN": 67, "r²SCAN": 63}}, {"transition": "(+1/-1)", "above_the_valence_band_eV": {"HSE06": 6.65, "DD-r²SCAN": 8.1, "r²SCAN": 5.83}, "growth_of_its_distance_from_the_valence_band_meV_per_GPa": {"HSE06": 33, "DD-r²SCAN": 33, "r²SCAN": 32}, "growth_of_its_distance_from_the_conduction_band_meV_per_GPa": {"HSE06": 18, "DD-r²SCAN": 17, "r²SCAN": 17}}], "agreement_of_the_methods": "Each of the defect's volumes and slopes has 3 methods. Of the 22 that aren't close to zero, they agree on every sign, and their range is a median 6% of the largest size. They agree on the order of the charges' volumes.", "series_in_HSE06": {"hydrostatic_pressure": {"volume_change_%": [-1.5, 0.0, 1.5], "pressure_GPa": [3.99, 0.0, -3.74], "band_gap_eV": [8.369, 8.17, 7.973], "charge_+2": {"change_in_formation_energy_meV": [408, 0, -399], "the_same_at_the_conduction_band_meV": [806, 0, -793], "mean_distance_from_Cl_to_its_3_nearest_Al_Å": [2.179, 2.192, 2.205], "mean_distance_from_Ga_to_its_3_nearest_O_Å": [1.823, 1.83, 1.836]}, "charge_+1": {"change_in_formation_energy_meV": [347, 0, -338], "the_same_at_the_conduction_band_meV": [546, 0, -535], "mean_distance_from_Cl_to_its_3_nearest_Al_Å": [2.16, 2.172, 2.185], "mean_distance_from_Ga_to_its_3_nearest_O_Å": [1.862, 1.87, 1.877]}, "charge_-1": {"change_in_formation_energy_meV": [602, 0, -596], "mean_distance_from_Ga_to_its_3_nearest_O_Å": [2.091, 2.104, 2.116], "mean_distance_from_Cl_to_its_3_nearest_Al_Å": [2.159, 2.171, 2.183]}, "(+2/+1)_above_the_valence_band_eV": [-0.03, 0.031, 0.093], "notes": ["At -1.5%, (+2/+1) lies in the valence band, so the charge +2 isn't stable in the gap there, though the supercell holds it."], "(+1/-1)_above_the_valence_band_eV": [6.779, 6.651, 6.522]}, "biaxial_strain_on_(0 0 1)": {"strain_%": [-2.0, -1.0, 0.0, 1.0, 2.0], "stress_GPa": [-13.01, -6.29, 0.0, 5.88, 11.37], "volume_change_per_unit_strain": 1.52, "band_gap_eV": [8.594, 8.408, 8.17, 7.843, 7.519], "rise_of_the_valence_top_beyond_its_mean_slope_meV": [222, 88, 0, -2, -6], "charge_+2": {"change_in_formation_energy_meV": [966, 435, 0, -259, -522], "the_same_at_the_conduction_band_meV": [1814, 911, 0, -913, -1824], "mean_distance_from_Cl_to_its_3_nearest_Al_Å": [2.169, 2.18, 2.192, 2.204, 2.217], "mean_distance_from_Ga_to_its_3_nearest_O_Å": [1.81, 1.82, 1.83, 1.839, 1.849]}, "charge_+1": {"change_in_formation_energy_meV": [787, 366, 0, -272, -540], "the_same_at_the_conduction_band_meV": [1211, 604, 0, -599, -1191], "mean_distance_from_Cl_to_its_3_nearest_Al_Å": [2.148, 2.16, 2.172, 2.185, 2.199], "mean_distance_from_Ga_to_its_3_nearest_O_Å": [1.849, 1.859, 1.87, 1.88, 1.891]}, "charge_-1": {"change_in_formation_energy_meV": [1417, 726, 0, -802, -1590], "mean_distance_from_Ga_to_its_3_nearest_O_Å": [2.065, 2.084, 2.104, 2.123, 2.142], "mean_distance_from_Cl_to_its_3_nearest_Al_Å": [2.146, 2.158, 2.171, 2.184, 2.198]}, "(+2/+1)_above_the_valence_band_eV": [-0.147, -0.038, 0.031, 0.019, 0.014], "notes": ["At -2% and -1%, (+2/+1) lies in the valence band, so the charge +2 isn't stable in the gap there, though the supercell holds it."], "(+1/-1)_above_the_valence_band_eV": [6.966, 6.831, 6.651, 6.387, 6.126]}, "uniaxial_stress_along_[1 0 0]_unless_another_is_named": {"strain_%": [-1.0, 0.0, 1.0], "stress_GPa": [-4.3, 0.0, 4.23], "volume_change_per_unit_strain": 0.53, "band_gap_eV": [8.242, 8.17, 8.053], "rise_of_the_valence_top_beyond_its_mean_slope_meV": [40, 0, 0], "charge_+2": {"direction": ["[1 0 0]", null, "[1 1 0]"], "change_in_formation_energy_meV": [154, 0, -110], "the_same_at_the_conduction_band_meV": [299, 0, -344], "mean_distance_from_Cl_to_its_3_nearest_Al_Å": [2.19, 2.192, 2.197], "mean_distance_from_Ga_to_its_3_nearest_O_Å": [1.826, 1.83, 1.833]}, "charge_+1": {"direction": ["[1 0 0]", null, "[1 1 0]"], "change_in_formation_energy_meV": [127, 0, -114], "the_same_at_the_conduction_band_meV": [199, 0, -231], "mean_distance_from_Cl_to_its_3_nearest_Al_Å": [2.17, 2.172, 2.177], "mean_distance_from_Ga_to_its_3_nearest_O_Å": [1.865, 1.87, 1.873]}, "charge_-1": {"direction": ["[1 0 0]", null, "[0 1 0]"], "change_in_formation_energy_meV": [205, 0, -318], "mean_distance_from_Ga_to_its_3_nearest_O_Å": [2.096, 2.104, 2.108], "mean_distance_from_Cl_to_its_3_nearest_Al_Å": [2.17, 2.171, 2.178]}, "(+2/+1)_above_the_valence_band_eV": [0.004, 0.031, 0.028], "(+1/-1)_above_the_valence_band_eV": [6.69, 6.651, 6.549]}}, "run_times": ["HSE06 relaxation and search for lower states of the perfect supercell, in the DFT code (190 atoms): 35 s on one H200.", "HSE06 relaxation and search for lower states, in the DFT code, 3 runs (190 atoms): 27 to 38 s each on one H100.", "HSE06 relaxations and searches for lower states under strain of the perfect supercell, in the DFT code (190 atoms): 43 s on one H100.", "HSE06 relaxations and searches for lower states under strain of the perfect supercell, in the DFT code, 4 runs (190 atoms): 38 to 74 s each on one H200.", "HSE06 relaxations and searches for lower states under strain, in the DFT code, 3 runs (190 atoms): 158 to 199 s each on one H100.", "DD-r²SCAN relaxation and search for lower states of the perfect supercell, in the DFT code (190 atoms): 36 s on one H200.", "DD-r²SCAN relaxation and search for lower states, in the DFT code, 3 runs (190 atoms): 37 to 52 s each on one H100.", "r²SCAN relaxation and search for lower states of the perfect supercell, in the DFT code (190 atoms): 118 s on 8 vCPUs (AMD EPYC).", "r²SCAN relaxation and search for lower states, in the DFT code, 3 runs (190 atoms): 129 to 441 s each on 8 vCPUs (AMD EPYC 9755)."]}